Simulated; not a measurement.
{"material": "amorphous Si₇₁Sc₂₉ oxynitride with 11% N", "family": "silicate, aluminate and oxynitride glasses", "design": {"Al": 0, "Mg": 0, "Sr": 0, "La": 0, "Y": 0, "Sc": 29, "Ta": 0, "Ti": 0, "nitrogen": 11}, "nominal_atomic_percent": {"Si": 25.74, "Sc": 10.51, "O": 56.73, "N": 7.01}, "method": "One small cell of this glass, which a learned potential quenched from the melt. r²SCAN in the DFT code relaxed the atoms without spin, in a cell whose volume the potential had set, and HSE06 was run on the result. A gap lies between a cell's highest filled and lowest empty levels at Γ, so tail and defect states count. The formation energy is from the elements' crystals and O₂ and N₂ molecules, with no correction. The quench is many orders of magnitude faster than any real melt's, and the glass has no hydrogen or pores, so a deposited film may be denser or lighter. This composition may crystallise, unmix or lose nitrogen when it is really melted.", "check_against_measurements": "None of these values has been checked against measurements.", "atoms_in_the_cell": {"N": 5, "O": 46, "Sc": 9, "Si": 20}, "shows_crystalline_order": false, "formation_energy_ev_per_atom": -2.907, "r2scan_gap_ev": 3.317, "hse06_gap_ev": 4.556, "relaxation": {"converged": true, "steps": 6, "energy_change_ev": -0.139, "largest_force_left_ev_per_angstrom": 0.055}, "structure_from_the_learned_potential": {"cubic_cell_side_angstrom": 10.263, "positions_angstrom": {"N": [[7.72, 3.987, 2.234], [8.781, 1.307, 8.125], [6.823, 7.564, 6.069], [1.497, 1.699, 7.988], [1.7, 0.003, 3.906]], "O": [[8.249, 5.515, 0.025], [5.074, 3.419, 3.49], [7.903, 1.651, 3.804], [8.509, 8.047, 8.139], [0.16, 3.472, 0.266], [9.642, 7.633, 5.68], [0.589, 5.324, 5.455], [9.992, 2.53, 2.831], [4.068, 4.044, 5.794], [5.702, 8.764, 1.072], [7.073, 0.252, 9.898], [6.131, 2.202, 5.966], [8.642, 5.624, 6.953], [0.12, 1.286, 5.842], [5.727, 10.049, 5.065], [1.766, 1.696, 1.696], [0.038, 8.707, 2.717], [7.67, 2.808, 10.044], [1.699, 7.535, 4.349], [4.099, 0.729, 2.592], [5.99, 6.835, 8.754], [2.96, 4.845, 3.4], [4.674, 7.227, 3.091], [3.904, 1.937, 7.21], [6.209, 1.778, 1.681], [1.583, 7.101, 7.04], [2.622, 8.131, 9.299], [3.44, 6.216, 0.591], [2.802, 2.273, 4.27], [9.228, 6.314, 2.367], [2.517, 8.462, 1.842], [5.677, 3.956, 7.923], [5.495, 4.207, 0.671], [0.785, 7.09, 0.651], [9.871, 3.522, 7.217], [2.575, 9.511, 6.947], [9.516, 1.094, 0.637], [5.969, 9.303, 7.905], [8.159, 9.833, 5.467], [3.182, 3.75, 9.01], [8.613, 8.322, 0.756], [4.127, 7.42, 7.148], [8.754, 3.954, 4.783], [6.602, 6.394, 1.837], [3.751, 1.213, 9.727], [7.061, 8.506, 3.389]], "Sc": [[7.213, 8.403, 9.668], [9.613, 0.359, 4.231], [4.446, 5.436, 2.239], [7.003, 0.556, 6.944], [4.68, 5.039, 9.248], [5.813, 1.52, 3.821], [2.235, 0.913, 6.093], [5.05, 0.433, 0.699], [9.132, 4.184, 9.234]], "Si": [[2.588, 1.14, 3.009], [8.426, 7.272, 6.753], [1.632, 8.709, 3.22], [6.687, 3.188, 1.096], [8.558, 3.098, 3.42], [8.002, 5.57, 1.622], [9.794, 7.639, 1.556], [0.868, 6.929, 5.602], [5.693, 7.752, 7.416], [6.869, 8.899, 4.957], [2.979, 2.177, 8.657], [8.323, 1.251, 9.753], [2.373, 7.459, 0.516], [3.666, 3.716, 4.258], [2.715, 8.095, 7.653], [5.965, 7.828, 2.376], [5.013, 3.101, 6.755], [10.219, 1.854, 7.4], [0.277, 2.234, 1.28], [9.531, 4.601, 6.021]]}}, "structure_relaxed_by_dft": {"cubic_cell_side_angstrom": 10.263, "positions_angstrom": {"N": [[7.728, 3.983, 2.232], [8.784, 1.327, 8.145], [6.817, 7.567, 6.047], [1.514, 1.734, 8.006], [1.672, 0.001, 3.882]], "O": [[8.248, 5.477, 0.005], [5.071, 3.39, 3.516], [7.915, 1.675, 3.834], [8.515, 8.037, 8.121], [0.134, 3.467, 0.26], [9.626, 7.601, 5.674], [0.607, 5.331, 5.478], [10.002, 2.531, 2.845], [4.038, 4.03, 5.804], [5.68, 8.748, 1.048], [7.061, 0.245, 9.883], [6.104, 2.199, 5.966], [8.63, 5.612, 6.956], [0.128, 1.282, 5.872], [5.757, 10.049, 5.088], [1.768, 1.72, 1.686], [0.034, 8.68, 2.688], [7.652, 2.787, 10.061], [1.69, 7.553, 4.365], [4.087, 0.727, 2.601], [5.979, 6.871, 8.722], [2.965, 4.831, 3.397], [4.705, 7.211, 3.1], [3.934, 1.939, 7.275], [6.232, 1.754, 1.71], [1.563, 7.126, 7.058], [2.644, 8.139, 9.293], [3.455, 6.225, 0.584], [2.806, 2.26, 4.284], [9.239, 6.297, 2.341], [2.522, 8.451, 1.846], [5.672, 3.983, 7.91], [5.489, 4.19, 0.687], [0.798, 7.088, 0.626], [9.889, 3.527, 7.223], [2.576, 9.527, 6.948], [9.511, 1.09, 0.654], [5.972, 9.318, 7.857], [8.19, 9.812, 5.433], [3.183, 3.772, 9.05], [8.615, 8.278, 0.72], [4.113, 7.441, 7.109], [8.78, 3.96, 4.785], [6.616, 6.399, 1.798], [3.76, 1.241, 9.774], [7.049, 8.527, 3.357]], "Sc": [[7.225, 8.391, 9.623], [9.621, 0.401, 4.274], [4.423, 5.455, 2.236], [6.975, 0.558, 6.926], [4.675, 5.039, 9.255], [5.798, 1.517, 3.819], [2.273, 0.939, 6.144], [5.041, 0.42, 0.708], [9.09, 4.134, 9.227]], "Si": [[2.571, 1.149, 3.01], [8.408, 7.262, 6.744], [1.616, 8.704, 3.206], [6.678, 3.179, 1.118], [8.572, 3.114, 3.424], [8.007, 5.565, 1.601], [9.796, 7.617, 1.524], [0.862, 6.938, 5.612], [5.676, 7.767, 7.386], [6.88, 8.889, 4.927], [3.0, 2.202, 8.697], [8.323, 1.231, 9.768], [2.386, 7.458, 0.506], [3.662, 3.707, 4.264], [2.717, 8.11, 7.647], [5.968, 7.822, 2.344], [5.003, 3.112, 6.759], [10.228, 1.862, 7.428], [0.268, 2.236, 1.285], [9.545, 4.606, 6.04]]}}, "run_times": ["a learned potential's quench at 7 K/ps in LAMMPS, 4 melts to a run, 4 runs (400 atoms): 3,263 to 3,825 s each on 4 vCPUs (AMD EPYC).", "a learned potential's quench of 6 small cells in LAMMPS (80 atoms): 218 s on 4 vCPUs (AMD EPYC).", "r²SCAN relaxation, 6 runs (80 atoms): 21 to 178 s each on 16 vCPUs (AMD EPYC, Intel Xeon).", "r²SCAN single point, 6 runs (80 atoms): 6 to 24 s each on 16 vCPUs (AMD EPYC, Intel Xeon).", "HSE06 single point, 6 runs (80 atoms): 14 to 49 s each on 16 vCPUs (AMD EPYC, Intel Xeon)."]}